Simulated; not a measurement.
{"material": "Immm Na₂PtO₂(001) on P2/c MgWO₄(010)", "family": "junctions of semiconductors and insulators", "design": {"substrate": "MgWO4", "film": "Na2PtO2", "fit": 1}, "method": "One abrupt interface between two stoichiometric slabs in vacuum, at 0 K, with the film strained to the substrate. Indices are on the axes of each space group's standard setting. Each crystal was relaxed beforehand in r²SCAN+rVV10 in VASP. The learned potential PET-MAD ranked its faces and endings, and with D3 chose the arrangement, and but for magnetic metals and some other magnets set the film's thinning and inner displacements and each slab's far face, which DFT holds as they are. r²SCAN+rVV10 in our DFT code (PAW, 480 eV, dipole correction) relaxed up to 6 Å on each side of the interface, and the same atoms of each slab alone, for up to three pairs of endings. The values are those of the pair with the highest work of separation less the cost of its two cuts, which is the potential's less what the bare slabs gain in DFT. Band edges are those of the unstrained bulk crystals in HSE06, plus any spin–orbit shift from r²SCAN in VASP, lined up by the atoms' potentials in each slab's middle, and followed to the interface along any field there.", "check_against_measurements": {"summary": "The valence offsets were compared with published measurements on 103 pairs, whatever face was measured, and the conduction offsets on 40, many of them derived from measured gaps. They were 0.91 and 0.93 eV off (root mean square). Half of the valence offsets were within 0.38 eV, but 19 missed by over 1 eV, and the worst by 3.9 eV. Sorted afterwards, those with a face that is said to be made neutral by a partly filled plane, or with a warning of a field, did no better than predicting no change, and those with a gap of over 6 eV were about 1.2 eV off. The work and the dipole are unchecked. About a fifth of the library was added after this comparison: most of its magnets, ordered alloys and semimetals, every crystal of over 24 atoms, and those with Pr, Nd or a noble gas.", "properties": {"valence offset": {"bar": "missed, with a mean error in a change of 0.92 eV, against a bar of 0.35 and 1.76 for predicting no change", "least_change_taken_as_resolved": "0.95 eV"}, "conduction offset": {"bar": "missed, with a mean error in a change of 0.70 eV, against a bar of 0.35 and 1.42 for predicting no change", "least_change_taken_as_resolved": "0.95 eV"}}}, "known_limit": "Our DFT code often warns that a k-mesh, which is shifted off Γ, lacks the crystal's symmetry. For 107 bulk crystals with that warning, the HSE06 gaps were within 0.1 eV of VASP's. Its effect on the slabs is untested.", "warnings": ["Nothing tests how far the two crystals would react in time, or whether this interface could be grown. Other faces, endings or oxygen contents can give very different values."], "substrate": {"formula": "MgWO4", "space_group": "P2/c", "lattice_lengths_A": [4.658, 5.651, 4.908], "face": "(010)", "cells_in_the_ending": 1, "outer_planes_before_relaxing": "MgO₂, W at 1.1 Å, O₂ at 1.5 Å, O₂ at 2.7 Å", "on_the_relaxed_bare_face": "each element's outermost atom lies at a depth of 0.0 Å for O, 0.5 Å for Mg and 1.1 Å for W", "hse06_gap_eV": 4.81, "r2scan_rvv10_gap_without_spin_orbit_coupling_eV": 3.78, "spin_orbit_coupling_included": true, "bare_ionisation_energy_eV": 7.97, "bare_electron_affinity_eV": 3.15}, "film": {"formula": "Na2PtO2", "space_group": "Immm", "lattice_lengths_A": [3.136, 4.539, 9.351], "face": "(001)", "cells_in_the_ending": 1, "outer_planes_before_relaxing": "Na, O at 0.3 Å, Pt at 1.6 Å, O at 3.0 Å", "on_the_relaxed_bare_face": "each element's outermost atom lies at a depth of 0.0 Å for Na, 0.1 Å for O and 1.4 Å for Pt", "note": "The lattice lengths are the unstrained crystal's, and the bare levels the strained film's.", "hse06_gap_eV": 3.19, "r2scan_rvv10_gap_without_spin_orbit_coupling_eV": 1.97, "spin_orbit_coupling_included": true, "bare_ionisation_energy_eV": 3.78, "bare_electron_affinity_eV": 0.59}, "fit": "3 cells of Na₂PtO₂(001) on 2 of MgWO₄(010), with [010] along [100], in 45.7 Å² and 156 atoms; the film is strained by +4.4% and +2.5% in the plane and −2.4% along its normal", "values": {"valence_offset_eV": 2.44, "conduction_offset_eV": 0.82, "work_of_separation_J_per_m2": 0.83, "shortest_distance_across_A": 2.23, "interface_dipole_eV": -1.74, "alignment": "staggered (type II), with the lower conduction edge in MgWO₄ and the higher valence edge in Na₂PtO₂"}, "standard_errors": {}, "definitions": {"valence_offset_eV": "The film's valence edge less the substrate's.", "conduction_offset_eV": "The film's conduction edge less the substrate's.", "work_of_separation_J_per_m2": "The energy to part the interface into two relaxed slabs, with the film still strained.", "shortest_distance_across_A": "The shortest distance between an atom of the substrate and one of the film.", "interface_dipole_eV": "How far joining raises the film's levels against the substrate's, from where a common vacuum level puts them."}, "search": ["the learned potential PET-MAD, with D3's dispersion, relaxed 32 placings, and has a work of separation of 0.86 J/m² for this one", "MgWO₄ ends, before relaxing and in one cell of its face, in MgO₂, W at 1.1 Å, O₂ at 1.5 Å, O₂ at 2.7 Å", "Na₂PtO₂ ends, before relaxing and in one cell of its face, in Na, O at 0.3 Å, Pt at 1.6 Å, O at 3.0 Å"], "other_endings": [], "bonding": "shortest distance across 2.23 Å (O–Mg, the film's atom first); contacts within 1.17 times their covalent radii and 0.7 Å of both atoms' shortest: O–Mg 4.4 per nm² at 2.23–2.24 Å, Na–O 8.7 per nm² at 2.28–2.36 Å, Na–W 2.2 per nm² at 3.04 Å", "structure": {"cell_A": [[4.658, 0.0, 0.0], [0.075, 9.815, 0.0], [0.0, 0.0, 53.76]], "symbols": "O O Mg W O O O O W Mg O O O O Mg W O O O O W Mg O O O O Mg W O O O O W Mg O O O O Mg W O O O O W Mg O O O O Mg W O O O O W Mg O O O O Mg W O O O O W Mg O O O O Mg W O O O O W Mg O O O O Mg W O O O O W Mg O O Na O Pt O Na Na O Pt O Na Na O Pt O Na Na O Pt O Na Na O Pt O Na Na O Pt O Na Na O Pt O Na Na O Pt O Na Na O Pt O Na Na O Pt O Na Na O Pt O Na Na O Pt O Na", "substrate_atoms": 96, "positions_from_the_learned_potential_A": [[1.24, 4.58, 6.97], [3.47, 2.8, 6.97], [4.66, 1.23, 7.52], [2.35, 3.69, 8.03], [1.31, 2.19, 8.55], [3.35, 0.27, 8.55], [3.37, 2.74, 9.73], [1.34, 4.63, 9.73], [2.34, 1.23, 10.2], [4.69, 3.68, 10.99], [3.53, 0.48, 11.3], [1.15, 1.98, 11.3], [1.16, 4.43, 12.66], [3.55, 2.94, 12.66], [0.01, 1.23, 12.94], [2.36, 3.68, 13.77], [1.33, 2.14, 14.2], [3.35, 0.32, 14.2], [3.36, 2.77, 15.41], [1.35, 4.59, 15.41], [2.34, 1.23, 15.84], [4.69, 3.68, 16.67], [3.53, 0.48, 16.95], [1.14, 1.97, 16.95], [1.16, 4.43, 18.31], [3.55, 2.94, 18.31], [0.01, 1.23, 18.59], [2.36, 3.68, 19.42], [1.33, 2.14, 19.85], [3.35, 0.32, 19.85], [3.36, 2.77, 21.06], [1.35, 4.59, 21.06], [2.34, 1.23, 21.49], [4.69, 3.68, 22.32], [3.53, 0.48, 22.6], [1.14, 1.97, 22.6], [1.18, 4.41, 23.97], [3.56, 2.93, 23.98], [0.01, 1.23, 24.24], [2.36, 3.67, 25.08], [1.35, 2.13, 25.52], [3.34, 0.32, 25.52], [3.44, 2.74, 26.76], [1.33, 4.59, 26.72], [2.36, 1.22, 27.16], [0.08, 3.73, 28.03], [3.37, 0.28, 28.3], [1.35, 2.16, 28.31], [1.27, 9.49, 6.97], [3.5, 7.7, 6.97], [4.7, 6.14, 7.52], [2.39, 8.59, 8.03], [1.35, 7.1, 8.55], [3.39, 5.18, 8.55], [3.41, 7.65, 9.73], [1.37, 9.54, 9.73], [2.38, 6.14, 10.2], [4.72, 8.59, 10.99], [3.56, 5.38, 11.3], [1.18, 6.89, 11.3], [1.2, 9.33, 12.66], [3.59, 7.84, 12.66], [0.05, 6.13, 12.94], [2.39, 8.59, 13.77], [1.37, 7.04, 14.2], [3.38, 5.23, 14.2], [3.4, 7.68, 15.41], [1.39, 9.5, 15.41], [2.38, 6.13, 15.84], [4.72, 8.59, 16.67], [3.57, 5.39, 16.95], [1.18, 6.88, 16.95], [1.2, 9.33, 18.31], [3.59, 7.84, 18.31], [0.05, 6.13, 18.59], [2.39, 8.59, 19.42], [1.37, 7.04, 19.85], [3.38, 5.23, 19.85], [3.4, 7.68, 21.06], [1.39, 9.5, 21.06], [2.38, 6.13, 21.49], [4.72, 8.59, 22.32], [3.57, 5.39, 22.6], [1.18, 6.88, 22.6], [1.2, 9.34, 23.98], [3.58, 7.86, 23.98], [0.05, 6.13, 24.22], [2.39, 8.6, 25.08], [1.37, 7.05, 25.49], [3.39, 5.22, 25.49], [3.44, 7.67, 26.72], [1.33, 9.52, 26.76], [2.39, 6.13, 27.09], [4.7, 8.52, 28.03], [3.47, 5.29, 28.24], [1.29, 6.96, 28.23], [0.14, 9.37, 46.79], [2.44, 6.11, 46.64], [2.44, 7.75, 45.38], [2.42, 6.11, 44.1], [0.09, 6.1, 43.69], [2.43, 7.74, 42.39], [0.1, 7.74, 42.03], [0.09, 6.11, 40.74], [0.1, 7.74, 39.46], [2.43, 7.74, 39.13], [0.11, 9.38, 37.79], [2.42, 6.11, 37.46], [2.43, 7.74, 36.18], [2.44, 9.37, 34.91], [0.1, 6.11, 34.51], [2.4, 7.74, 33.22], [4.71, 7.65, 32.79], [0.07, 6.11, 31.43], [4.57, 7.91, 30.25], [2.28, 7.67, 30.12], [0.09, 2.83, 46.79], [2.47, 9.38, 46.64], [2.39, 1.2, 45.38], [2.44, 9.38, 44.1], [0.11, 9.38, 43.69], [2.38, 1.2, 42.39], [0.05, 1.2, 42.03], [0.12, 9.38, 40.74], [0.05, 1.2, 39.46], [2.38, 1.2, 39.13], [0.06, 2.84, 37.79], [2.44, 9.38, 37.46], [2.38, 1.2, 36.18], [2.41, 2.84, 34.91], [0.11, 9.36, 34.56], [2.39, 1.2, 33.27], [0.06, 1.2, 32.97], [4.69, 9.4, 31.65], [4.66, 1.21, 30.49], [2.33, 1.17, 30.18], [0.11, 6.1, 46.79], [2.42, 2.84, 46.64], [2.42, 4.47, 45.38], [2.39, 2.84, 44.1], [0.06, 2.83, 43.69], [2.4, 4.47, 42.39], [0.08, 4.47, 42.03], [0.07, 2.84, 40.74], [0.08, 4.47, 39.46], [2.41, 4.47, 39.13], [0.09, 6.11, 37.79], [2.39, 2.83, 37.46], [2.41, 4.47, 36.18], [2.42, 6.11, 34.91], [0.08, 2.86, 34.56], [2.45, 4.47, 33.22], [0.15, 4.57, 32.79], [0.11, 2.82, 31.65], [0.2, 4.32, 30.24], [2.5, 4.45, 30.1]], "relaxed_positions_A": [[1.24, 4.58, 6.97], [3.47, 2.8, 6.97], [4.66, 1.23, 7.52], [2.35, 3.69, 8.03], [1.31, 2.19, 8.55], [3.35, 0.27, 8.55], [3.37, 2.74, 9.73], [1.34, 4.63, 9.73], [2.34, 1.23, 10.2], [4.69, 3.68, 10.99], [3.53, 0.48, 11.3], [1.15, 1.98, 11.3], [1.16, 4.43, 12.66], [3.55, 2.94, 12.66], [0.01, 1.23, 12.94], [2.36, 3.68, 13.77], [1.33, 2.14, 14.2], [3.35, 0.32, 14.2], [3.36, 2.77, 15.41], [1.35, 4.59, 15.41], [2.34, 1.23, 15.84], [4.69, 3.68, 16.67], [3.53, 0.48, 16.95], [1.14, 1.97, 16.95], [1.16, 4.43, 18.31], [3.55, 2.94, 18.31], [0.01, 1.23, 18.59], [2.36, 3.68, 19.42], [1.33, 2.14, 19.85], [3.35, 0.32, 19.85], [3.36, 2.77, 21.06], [1.35, 4.59, 21.06], [2.34, 1.23, 21.49], [4.69, 3.68, 22.32], [3.53, 0.48, 22.6], [1.14, 1.97, 22.6], [1.18, 4.41, 23.98], [3.55, 2.93, 23.98], [0.01, 1.23, 24.26], [2.36, 3.67, 25.09], [1.35, 2.13, 25.52], [3.34, 0.32, 25.52], [3.44, 2.74, 26.76], [1.33, 4.59, 26.72], [2.35, 1.22, 27.16], [0.08, 3.74, 28.07], [3.37, 0.29, 28.3], [1.33, 2.15, 28.31], [1.27, 9.49, 6.97], [3.5, 7.7, 6.97], [4.7, 6.14, 7.52], [2.39, 8.59, 8.03], [1.35, 7.1, 8.55], [3.39, 5.18, 8.55], [3.41, 7.65, 9.73], [1.37, 9.54, 9.73], [2.38, 6.14, 10.2], [4.72, 8.59, 10.99], [3.56, 5.38, 11.3], [1.18, 6.89, 11.3], [1.2, 9.33, 12.66], [3.59, 7.84, 12.66], [0.05, 6.13, 12.94], [2.39, 8.59, 13.77], [1.37, 7.04, 14.2], [3.38, 5.23, 14.2], [3.4, 7.68, 15.41], [1.39, 9.5, 15.41], [2.38, 6.13, 15.84], [4.72, 8.59, 16.67], [3.57, 5.39, 16.95], [1.18, 6.88, 16.95], [1.2, 9.33, 18.31], [3.59, 7.84, 18.31], [0.05, 6.13, 18.59], [2.39, 8.59, 19.42], [1.37, 7.04, 19.85], [3.38, 5.23, 19.85], [3.4, 7.68, 21.06], [1.39, 9.5, 21.06], [2.38, 6.13, 21.49], [4.72, 8.59, 22.32], [3.57, 5.39, 22.6], [1.18, 6.88, 22.6], [1.2, 9.34, 23.98], [3.58, 7.86, 23.98], [0.05, 6.14, 24.24], [2.39, 8.6, 25.1], [1.37, 7.05, 25.49], [3.39, 5.22, 25.49], [3.44, 7.66, 26.72], [1.33, 9.52, 26.76], [2.39, 6.13, 27.11], [4.69, 8.52, 28.07], [3.47, 5.3, 28.24], [1.29, 6.96, 28.23], [0.14, 9.38, 46.8], [2.44, 6.11, 46.64], [2.44, 7.75, 45.39], [2.42, 6.11, 44.1], [0.09, 6.11, 43.69], [2.43, 7.75, 42.4], [0.1, 7.75, 42.03], [0.09, 6.11, 40.75], [0.1, 7.74, 39.47], [2.43, 7.74, 39.14], [0.11, 9.38, 37.79], [2.42, 6.11, 37.47], [2.43, 7.75, 36.18], [2.44, 9.38, 34.91], [0.09, 6.11, 34.52], [2.39, 7.75, 33.23], [4.7, 7.64, 32.78], [0.07, 6.11, 31.43], [4.56, 7.92, 30.22], [2.27, 7.69, 30.15], [0.09, 2.83, 46.8], [2.47, 9.38, 46.64], [2.39, 1.21, 45.39], [2.44, 9.38, 44.1], [0.11, 9.38, 43.69], [2.38, 1.2, 42.4], [0.05, 1.2, 42.03], [0.11, 9.38, 40.75], [0.05, 1.2, 39.47], [2.38, 1.2, 39.14], [0.06, 2.84, 37.79], [2.44, 9.38, 37.47], [2.38, 1.2, 36.18], [2.41, 2.84, 34.91], [0.1, 9.36, 34.56], [2.39, 1.2, 33.27], [0.06, 1.2, 32.97], [4.69, 9.4, 31.64], [4.66, 1.21, 30.47], [2.34, 1.18, 30.21], [0.11, 6.1, 46.8], [2.42, 2.84, 46.64], [2.41, 4.48, 45.39], [2.39, 2.84, 44.1], [0.06, 2.84, 43.69], [2.4, 4.47, 42.4], [0.07, 4.47, 42.03], [0.06, 2.84, 40.75], [0.08, 4.47, 39.47], [2.4, 4.47, 39.14], [0.09, 6.11, 37.79], [2.39, 2.84, 37.47], [2.41, 4.47, 36.18], [2.42, 6.11, 34.91], [0.08, 2.86, 34.57], [2.45, 4.47, 33.23], [0.15, 4.58, 32.78], [0.12, 2.82, 31.63], [0.2, 4.31, 30.22], [2.5, 4.46, 30.14]], "largest_force_eV_per_A": 0.034}, "run_times": ["structure search with the learned potential PET-MAD and D3 (156 atoms): 347 s on 16 vCPUs (AMD EPYC).", "r²SCAN+rVV10 potentials and edges of a bulk crystal in our DFT code, 2 runs (5 to 12 atoms): 5 s each on 16 vCPUs (AMD EPYC).", "HSE06 band edges of a bulk crystal in our DFT code, 2 runs (5 to 12 atoms): 7 to 13 s each on 16 vCPUs (AMD EPYC).", "r²SCAN+rVV10 relaxation of a slab in our DFT code, 3 runs (60 to 156 atoms): 63 to 253 s each on 16 vCPUs (AMD EPYC, Intel Xeon).", "r²SCAN+rVV10 single point of a slab in our DFT code, 3 runs (60 to 156 atoms): 31 to 273 s each on 16 vCPUs (AMD EPYC)."]}